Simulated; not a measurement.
{"reaction": "Al(C2H5)(CH3O)2 + CH3OH → Al(CH3O)3 + C2H6", "what": "Protolysis in the gas: the CH3O of CH3OH takes the place of C2H5 on Al, and that leaves with its H.", "about": "One reaction of two uncharged molecules in the gas. The first is a precursor for atomic layer or chemical vapour deposition, a fragment of one or the product of its earlier exchanges, and the other a co-reactant, etchant, by-product or radical that it may meet. Such reactions run where doses overlap, and are only analogues of those on a surface. The reaction was listed by rule, so the same pair may react faster in another way, and its molecules may never have been made. Each is taken as a monomer, though some, such as BH3 and many of Al's, dimerise. Formulas show which atoms are joined, and no multiple bonds.", "method": {"program": "PySCF 2.15.1, in Gaussian basis sets with density fitting. Elements beyond Kr have scalar-relativistic core potentials, and lighter ones no relativity.", "search": "The learned potential OrbMol-v2 searched each molecule's shapes, conformers and spins. It sought the path from random guesses with the bonds half made, and by drawing the free molecules together, and followed each saddle down on both sides. Isomers of one complex are taken to interconvert freely.", "structures": "The lowest few forms of each molecule and the lowest path's saddles were relaxed in ωB97X-D3(BJ), in def2-TZVP with def2-SVP on C and H. So were that path's intermediates, and the reactants' complex and the deepest one where the potential binds them by over 34 kJ/mol, in one whole spin. That functional also gave the harmonic vibrations (by finite differences), the dipoles, the Mayer bond orders and the Hirshfeld charges, whose free atoms are spherical, spin-restricted Hartree–Fock ones.", "energies": "Single points on those structures in def2-TZVPD, with no counterpoise correction. ωB97M-V is the main method, and each molecule has the spin that is lowest in it. Open shells are unrestricted, and so is a singlet saddle, pair's complex or molecule with a partly filled d shell, where ωB97X-D3(BJ) finds that lower. Those states were tested for stability only in that functional, from which the others start. The d⁰ molecules of Cr, Ru and Os were tested too, unless a doubt says otherwise, but are taken as open shells only where all four functionals prefer that by 8 kJ/mol or more, since exact exchange favours it. Other singlet molecules are restricted and untested. r²SCAN has no exact exchange, and usually puts barriers too low. Spin–orbit coupling is left out, but for the levels of free O, OH and halogen atoms, which are from separate first-order PBE0 runs in our DFT code.", "CCSD(T)": "On restricted Hartree–Fock orbitals with a frozen core, in def2-TZVPP, plus MP2's change on going to def2-QZVPP. It isn't extrapolated to a complete basis. Transition metals' outer s and p shells, and the d shells of Ga to Br and In to I, are correlated in these valence bases with no counterpoise correction, which overbinds their saddles and complexes (by up to 26 kJ/mol, or 39%, in a few tests in MP2).", "thermal_terms": "Ideal gases at 1 bar, of rigid rotors with unscaled harmonic vibrations, each in one conformer. The entropy of modes under about 100 cm⁻¹ is damped by Grimme's formula. All the methods share these terms.", "rates": "Transition-state theory from the free reactants over each saddle, with Eckart's tunnelling. That is in series with their meeting, as hard spheres 5 Å across, and with the products' parting, by detailed balance with such a meeting (or for a single product, with its falling apart at kT/h). They're forward rates, in the limit of high pressure, with any complex in a steady state. An error of 10 kJ/mol changes one eightfold at 300 °C. The shared entropies' error can be tenfold too, and isn't in the spread."}, "known_errors": ["Against measurements on small molecules, ωB97M-V missed three of our five marks. Its reaction enthalpies are off by 7 kJ/mol on average (8%) in 27 cases with no transition metal, which passed, and by 20 (24%) in 14 with one, which missed. Its 16 rates of abstraction are off threefold on average, which passed. Its 12 other rates are off twentyfold, and their changes between like cases by 106%, which missed. The worst are its only two of transition metals: Ti(NMe2)4 with NH3 is ten million times too slow, for no known reason, and Fe(CO)4 with H2, which changes spin, 20,000 times too fast. Its 20 activation energies are off by 7 kJ/mol (42%), which missed. In that order CCSD(T), which lacks that Ti case, is off by 6%, 16%, elevenfold, eightfold and 21%. Four more cases have no calculated rate. Nearly all the rates are of silanes and germanes, and none is of Mo, W, Ru, Rh or Ir, nor of an exchange between centres, a silylation, an addition to an oxo or a transfer of O.", "In 47 random cases with a rate, most of them small, a separate search from other random starts gave one over ten times higher in 1 (2%), by 300,000 times, and over ten times lower in 2.", "DFT refines only the potential's lowest saddle for a stage, unless that fails. "], "molecules": {"Al(C2H5)(CH3O)2": {"spin": "singlet", "reacting_bonds": ["Al–C 1.94 Å, order 1.07"], "charges_e": ["Al +0.65"], "dipole_D": 1.13, "symmetry_number": 1}, "CH3OH": {"spin": "singlet", "reacting_bonds": ["H–O 0.96 Å, order 0.98"], "dipole_D": 1.78, "symmetry_number": 1}, "Al(CH3O)3": {"spin": "singlet", "reacting_bonds": ["Al–O 1.68 Å, order 1.18"], "charges_e": ["Al +0.71"], "dipole_D": 0.01, "symmetry_number": 3}, "C2H6": {"spin": "singlet", "reacting_bonds": ["H–C 1.10 Å, order 0.98"], "dipole_D": 0.0, "symmetry_number": 6}}, "reaction_enthalpy_at_298_K_kJ_mol": {"ωB97M-V": -134.9, "PW6B95-D3(BJ)": -137.7, "PBE0-D3(BJ)": -129.7, "r²SCAN-D4": -139.7, "CCSD(T)": -138.8, "range": "10.0 kJ/mol, 7% of their mean size", "signs": "agree"}, "of_which_zero_point_kJ_mol": 2.4, "reaction_entropy_at_298_K_J_mol_K": -21.5, "ωB97M-V_reaction_free_energy_at_1_bar_kJ_mol": {"100 °C": -126.7, "200 °C": -124.1, "300 °C": -121.4, "400 °C": -118.5}, "paths": [{"whole_spin": "singlet", "tries": 208, "path": "The lowest found. A lower one may exist.", "stages": [{"saddle_between": "the reactants' complex and the products' complex, by descents on the potential, whose saddle is like this one", "imaginary_mode_cm-1": "1289i", "enthalpy_over_the_free_reactants_at_298_K_kJ_mol": {"ωB97M-V": -12.8, "PW6B95-D3(BJ)": -11.9, "PBE0-D3(BJ)": -21.3, "r²SCAN-D4": -32.3, "CCSD(T)": -11.3, "range": "21.0 kJ/mol, 117% of their mean size", "signs": "agree"}, "of_which_zero_point_kJ_mol": -4.5, "entropy_at_298_K_J_mol_K": -164.6, "parting": ["Al–C 2.11 Å, order 0.67", "H–O 1.19 Å, order 0.47"], "forming": ["Al–O 1.85 Å, order 0.66", "H–C 1.49 Å, order 0.35"], "other_bonds_between_the_two": ["Al–H 1.79 Å, order 0.14"], "charge_on_the_first_reactants_atoms_e": -0.05, "structure_Å": "Al 0.00 0.00 0.00; C -1.85 -0.31 0.97; H -1.95 -1.19 0.30; H -2.80 0.22 0.78; C -1.75 -0.76 2.43; H -1.65 0.11 3.11; H -2.64 -1.33 2.76; H -0.87 -1.40 2.59; C 1.87 -0.61 2.04; H 1.72 -1.51 2.66; H 2.96 -0.46 1.94; H 1.46 0.25 2.58; O 1.29 -0.78 0.77; C 0.62 -0.90 -2.60; H 0.02 -1.73 -3.02; H 0.95 -0.27 -3.44; H 1.52 -1.35 -2.13; O -0.13 -0.15 -1.69; C -0.58 2.81 -0.42; H 0.36 3.10 -0.90; H -1.28 2.49 -1.21; H -0.99 3.67 0.12; O -0.33 1.75 0.50; H -1.23 1.03 0.78"}], "lowest_complexes_found": [{"what": "the reactants' complex", "enthalpy_over_the_free_reactants_at_298_K_kJ_mol": {"ωB97M-V": -90.3, "PW6B95-D3(BJ)": -87.0, "PBE0-D3(BJ)": -87.6, "r²SCAN-D4": -91.7, "range": "4.7 kJ/mol, 5% of their mean size", "signs": "agree"}, "entropy_at_298_K_J_mol_K": -161.4, "parting": ["Al–C 1.95 Å, order 1.04", "H–O 0.97 Å, order 0.91"], "forming": ["Al–O 1.97 Å, order 0.50", "H–C 3.68 Å, order 0.00"], "charge_on_the_first_reactants_atoms_e": -0.28}]}], "rates": {"°C": [100, 200, 300, 400], "log10_rate_constant_cm3_per_molecule_and_s": {"ωB97M-V": [-13.3, -13.6, -13.7, -13.8], "PW6B95-D3(BJ)": [-13.4, -13.7, -13.8, -13.9], "PBE0-D3(BJ)": [-12.1, -12.6, -13.0, -13.2], "r²SCAN-D4": [-10.6, -11.4, -12.0, -12.3], "CCSD(T)": [-13.5, -13.7, -13.9, -13.9], "range": [2.9, 2.3, 1.9, 1.6]}, "ωB97M-V_log10_chance_per_collision": [-4.0, -4.3, -4.5, -4.6], "ωB97M-V_limited_at_300_°C_by": "a saddle", "ωB97M-V_tunnelling_factor_at_the_highest_saddle": [1.0, 1.0, 1.0, 1.0]}, "doubts": ["Some of these results are doubtful; see the notes after them."], "notes_on_the_results": {"doubts": ["Its highest saddle lies below the free reactants in electronic energy, where transition-state theory overstates the rate. No barrier was sought on the way into the complex before it."]}, "run_times": ["search over shapes, conformers and spins, with the learned potential OrbMol-v2, 4 runs (6 to 18 atoms): 12 to 53 s each on 4 vCPUs (AMD EPYC, Intel Xeon).", "ωB97X-D3(BJ) relaxations and vibrations, and single points in four functionals, in PySCF, 2 runs (16 to 18 atoms): 469 to 970 s each on 8 vCPUs (AMD EPYC, Intel Xeon).", "ωB97X-D3(BJ) relaxations and vibrations, and single points in four functionals, in PySCF, 2 runs (6 to 8 atoms): 31 to 34 s each on 4 vCPUs (AMD EPYC).", "search for a reaction's path, with the learned potential OrbMol-v2, 2 runs (24 atoms): 1,004 to 1,082 s each on 16 vCPUs (AMD EPYC).", "ωB97X-D3(BJ) saddle search and vibrations, and single points in four functionals, in PySCF (24 atoms): 1,782 s on 8 vCPUs (AMD EPYC).", "ωB97X-D3(BJ) relaxation of a complex, its vibrations, and single points in four functionals, in PySCF (24 atoms): 1,729 s on 8 vCPUs (AMD EPYC).", "CCSD(T) in a triple-zeta basis, and MP2 in that and a quadruple-zeta one, in PySCF (24 atoms): 7,136 s on 32 vCPUs (Intel Xeon).", "CCSD(T) in a triple-zeta basis, and MP2 in that and a quadruple-zeta one, in PySCF, 2 runs (16 to 18 atoms): 1,384 to 2,722 s each on 16 vCPUs (AMD EPYC).", "CCSD(T) in a triple-zeta basis, and MP2 in that and a quadruple-zeta one, in PySCF, 2 runs (6 to 8 atoms): 21 to 32 s each on 4 vCPUs (AMD EPYC, Intel Xeon)."]}